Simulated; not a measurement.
{"series": "Adsorption of OH on AlN(10-10)", "what_changes": "how the surface is ended", "about": "These values are gathered from the members' own records, and the series may have further members that aren't given here. A pair of members is compared in the methods that have both. The methods disagree on it if two put it in opposite orders, each by more than any stated margin, and it's otherwise too close to tell if one is within that margin. Signs are counted likewise. A percentage is null where the mean size is within the margin. Agreement between methods doesn't show that they're right.", "quantities": [{"quantity": "adsorption energy, in eV", "methods_and_checks": ["Plane-wave PAW DFT, with one adsorbate in a periodic slab's cell. A learned potential proposed the poses, r²SCAN+rVV10 relaxed the best, and the other functionals took its lowest structure, which they relaxed again on metals and left as it was elsewhere, so another form may be lower in them. Each value is for the lowest structure found in which the adsorbate stays whole, counted from the clean slab and the free adsorbate, and is negative for binding. A member that reacted in every start, or in effect in its lowest structure, is missing. Reactions weren't searched for and no barrier was calculated, so a member with no remark on a lower product may be only metastable too. Members can also differ in their cell, as each one's coverage shows, and unlike surfaces in their slab's thickness and in how fully they're ended."], "members": [{"member": "bare AlN(10-10)", "note": "1.1 per nm²; O bonded to the surface's Al at 1.72 Å; its class is unchecked against measurements", "r²SCAN+rVV10": -3.53, "rev-vdW-DF2": -3.44, "RPBE-D3": -3.26, "HSE06-D3": -3.39, "ωB97M-V": -3.39}, {"member": "AlN(10-10), with one F on each top Al and one H on each top N", "note": "1.1 per nm²; O bonded to the surface's Al at 1.81 Å, with 1 Al–N bond of the slab opened; its class is unchecked against measurements", "r²SCAN+rVV10": -0.87, "rev-vdW-DF2": -0.88, "RPBE-D3": -0.46, "HSE06-D3": -0.5, "ωB97M-V": -0.68}, {"member": "AlN(10-10), with one NH₂ on each top Al and one H on each top N", "note": "1.1 per nm²; hydrogen-bonded; its class is unchecked against measurements", "r²SCAN+rVV10": -1.01, "rev-vdW-DF2": -1.25, "RPBE-D3": -1.07, "HSE06-D3": -0.75, "ωB97M-V": -0.55}, {"member": "AlN(10-10), with one OH on each top Al and one H on each top N", "note": "1.1 per nm²; O bonded to the surface's Al at 1.80 Å, hydrogen-bonded, with 1 Al–N bond of the slab opened; counted from a metastable form of the clean slab; the search also met a lower product of a reaction, at -1.06 eV in r²SCAN+rVV10; its class is unchecked against measurements", "r²SCAN+rVV10": -0.68, "rev-vdW-DF2": -0.75, "RPBE-D3": -0.35, "HSE06-D3": -0.35, "ωB97M-V": -0.41}], "agreement": {"margin": 0.05, "all methods": {"on_each_member's_sign": {"agree": 4, "disagree": 0}, "on_each_pair's_order": {"agree": 5, "disagree": 1}}, "rev-vdW-DF2 against r²SCAN+rVV10": {"on_each_member's_sign": {"agree": 4, "disagree": 0}, "on_each_pair's_order": {"agree": 6, "disagree": 0}, "mean_difference": -0.0575, "mean_absolute_difference_as_percent_of_the_mean_size": 6.7, "mean_absolute_difference_in_changes_between_members_as_percent_of_their_mean_size": 12.1}, "RPBE-D3 against r²SCAN+rVV10": {"on_each_member's_sign": {"agree": 4, "disagree": 0}, "on_each_pair's_order": {"agree": 6, "disagree": 0}, "mean_difference": 0.237, "mean_absolute_difference_as_percent_of_the_mean_size": 17.6, "mean_absolute_difference_in_changes_between_members_as_percent_of_their_mean_size": 16.9}, "HSE06-D3 against r²SCAN+rVV10": {"on_each_member's_sign": {"agree": 4, "disagree": 0}, "on_each_pair's_order": {"agree": 6, "disagree": 0}, "mean_difference": 0.275, "mean_absolute_difference_as_percent_of_the_mean_size": 18.1, "mean_absolute_difference_in_changes_between_members_as_percent_of_their_mean_size": 8.7}, "ωB97M-V against r²SCAN+rVV10": {"on_each_member's_sign": {"agree": 4, "disagree": 0}, "on_each_pair's_order": {"agree": 5, "disagree": 1}, "mean_difference": 0.265, "mean_absolute_difference_as_percent_of_the_mean_size": 17.4, "mean_absolute_difference_in_changes_between_members_as_percent_of_their_mean_size": 12.0}}}]}